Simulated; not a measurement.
{"film": "amorphous In–Ga–Zn oxide (In:Ga:Zn = 2:2:1)", "defect": "one F in place of an O", "method": "Plane-wave PAW DFT in our DFT code, at the one k-point (¼, ¼, ¼) and at the film's own fixed lattice. r²SCAN found the structures, with the middle of a smooth cutoff at 330 eV in the searches and then at 540 eV. HSE06, DD-PBE0 and HISS are single points at those structures, at 510 eV. DD-PBE0 has 1/ε∞ = 0.278 of exact exchange, by the film's calculated ε∞, and HISS is a double range-separated hybrid. An even number of electrons was relaxed without spin, and then tested for a lower magnetic state in r²SCAN, but not in the hybrids. \"HSE06, relaxed\" is no single point, but has each structure converged again in HSE06. At each charge DFT relaxed starting structures about the site. Where a first round of those gave a form of the wanted sort, with an even number of electrons, a learned potential proposed more. The lowest form of that sort was taken, which needn't be the lowest in the cell. Where hops were searched, it then settled, step by step, into any lower minimum that it reaches with its charge kept, either over less than 0.2 eV or, if that minimum is no hop away, by a way no higher than its lowest hop. The film wasn't annealed about it. At +1 it's the ion F⁻ at the chosen O's site, or within 2.5 Å of it. At −1, r²SCAN searched for a form that traps two further electrons on metals, of which one lies within 4.2 Å of that site or of the ion. Where there is none, or the level (+1/−1) lies over the conduction edge, it's a shallow donor as far as this search shows, and any such trap is at most metastable. Its starts had the ion at or beside its site, so that form and level are for an ion that has had no time to diffuse away. Parting into a neutral vacancy and a distant ion is often lower, and is estimated apart, where both were calculated. That adds the vacancy's formation energy to that of the added ion that is its cell's lowest in r²SCAN, with no interaction or barrier. Charge 0 wasn't searched, since all three traps of one electron that we tested gave it to the band in a larger cell. A hop moves the defect by over 1.5 Å, or changes which anions are bonded to each other. It keeps its charge all the way, and in r²SCAN has a barrier back of at least 0.15 eV. Ways on which the charge leaves for a band weren't aimed at, and don't count. A move of under 2.5 Å counts only if the ion both loses a metal and gains one. Changing places with an O was hardly searched. A hop may only cross the void that it's in, and leaving that can take several times as much, so the lowest doesn't show how mobile it is. Its hops were aimed at places between the film's atoms. Most leave its own site vacant, though an O may move in. Those by way of a second vacancy, which may be far lower, weren't searched. A hop's barrier is r²SCAN's highest saddle over the start, with no zero-point energy or correction for images. Where it has several, those within 0.1 eV of that one were tested too, and some lower ones, as where its prefactor is large. Its rate adds the waiting time over any of them that lengthens the wait by a quarter or more in some method. An untested one may still be the slowest. A rate is along that one way, and counts no time in any minimum but the start. A hop's end may fall further. A single hop may be undone, so these aren't the activation energies of diffusion. Rates are from harmonic transition-state theory with quantum modes and no thermal expansion, times Skodje and Truhlar's tunnelling factor for a parabolic barrier. A prefactor is one saddle's rate divided by exp(−barrier/kT), so it includes the zero-point energy, which the barrier leaves out. Every method's rate has r²SCAN's prefactor, in which any other mode within 15 cm⁻¹ of zero counts as 15. A hop is a site's lowest of its sort in r²SCAN, even where the defect would sooner ionise. A site has no value where none of that sort was converged, and may have none where its search suggests a lower one, so those that have one needn't be typical. Nor has it one in a method in which the hop is shallow, with a filled level at its start or a counted saddle over the conduction edge or within 0.3 eV of it. Of a site's hops that end with the same sort of bonds among anions, only the lowest counts, and none does where a lower way was left unjoined. Two sites that lead to one form and hop count once. Each quantity is over the sites that have it in all the methods shown, if there are at least four, and a method that lacks over a fifth of its sites isn't shown. Any groups are by the metals about the defect's anion at the start.", "film's_making": "The film is modelled by 8 cubic, periodic and stoichiometric cells of 168 atoms, with no surface and no hydrogen of their own. A learned potential cooled each from a melt, at 10 K/ps from 1,900 to 700 K, at no pressure. r²SCAN relaxed the cells to zero pressure, though a cube keeps a shear stress of about 1 GPa, and aged them: it put a vacancy (neutral, and +2) or a proton at each O, or a hydride beside each metal atom, relaxed, undid that and relaxed again, and kept any form that was over 0.04 eV lower with no O–O or metal–metal bond. A wider search can still find lower ones. A sputtered or ALD film isn't made so, and its structure may differ.", "known_errors": {"hops": "At 14 sites of seven such defects in two compositions, r²SCAN's search was repeated with about twice the starts and paths. Two, of F and Cl in an O's place, found lower starts and hadn't ended. Of the others' 14 lowest barriers, eight stayed within 0.05 eV, and six fell, by 3 to 23%, so a lower hop is often missed. Converged again in cells four times as large, in r²SCAN at the lower cutoff, 13 barriers moved by 0.06 eV (root mean square; 4% of their mean), and one of them by about 20%. Another, which moves 26 atoms, didn't converge there. At the same structures, 94 r²SCAN barriers, none of them O₂'s, differed in VASP by 0.05 eV (root mean square; 4% of their mean), and the oxide ion's by 9%. Against the RPA at the same structures, 131 barriers of F, Cl, N₂ and the oxide ion differed by 8% in r²SCAN, 4% in HSE06, 5% in DD-PBE0 and 14% in HISS (root mean squares, over their mean of 1.3 eV). These defects' prefactors weren't tested, and nor was the harmonic approximation."}, "lab_check": {"hops": "We know of no measured barrier or rate that is surely this defect's, so these values are unchecked."}, "density_g/cm³": 5.88, "sites": "16 in 8 cells, each an O that was chosen at random, apart from its cell's others", "of_which_are_in_a_lower_form_of_their_cell,_to_which_the_defect_led,_and_needn't_be_typical": 3, "sites_at_which_a_hop_was_found,_by_charge": {"+1": 16}, "the barrier of the lowest hop found at charge +1 (F moves to another place), in eV": {"sites": 14, "mean": {"r²SCAN": 1.61, "HSE06": 1.66, "DD-PBE0": 1.69, "HISS": 1.79, "HSE06, relaxed": 1.66}, "standard_deviation": {"r²SCAN": 0.48, "HSE06": 0.48, "DD-PBE0": 0.47, "HISS": 0.49, "HSE06, relaxed": 0.47}, "least": {"r²SCAN": 1.11, "HSE06": 1.16, "DD-PBE0": 1.19, "HISS": 1.3, "HSE06, relaxed": 1.16}, "most": {"r²SCAN": 2.91, "HSE06": 3.04, "DD-PBE0": 3.05, "HISS": 3.21, "HSE06, relaxed": 3.04}}, "log10 of the rate per second of the lowest hop found at charge +1 (F moves to another place), at 100 °C": {"sites": 14, "mean": {"r²SCAN": -8.6, "HSE06": -9.2, "DD-PBE0": -9.5, "HISS": -11.0, "HSE06, relaxed": -9.2}, "standard_deviation": {"r²SCAN": 6.3, "HSE06": 6.2, "DD-PBE0": 6.2, "HISS": 6.4, "HSE06, relaxed": 6.2}}, "log10 of the rate per second of the lowest hop found at charge +1 (F moves to another place), at 250 °C": {"sites": 14, "mean": {"r²SCAN": -2.3, "HSE06": -2.8, "DD-PBE0": -3.0, "HISS": -4.1, "HSE06, relaxed": -2.8}, "standard_deviation": {"r²SCAN": 4.4, "HSE06": 4.4, "DD-PBE0": 4.4, "HISS": 4.5, "HSE06, relaxed": 4.4}}, "log10 of the rate per second of the lowest hop found at charge +1 (F moves to another place), at 400 °C": {"sites": 14, "mean": {"r²SCAN": 1.1, "HSE06": 0.7, "DD-PBE0": 0.6, "HISS": -0.2, "HSE06, relaxed": 0.8}, "standard_deviation": {"r²SCAN": 3.4, "HSE06": 3.4, "DD-PBE0": 3.4, "HISS": 3.5, "HSE06, relaxed": 3.4}}}